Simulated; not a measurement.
{"formula": "AcCmN2", "space_group": "R-3m", "property": "plasma frequency and Fermi velocity", "method": {"name": "r²SCAN", "program": "The DFT code and BoltzTraP2 26.3.1", "known_error": "In our tests on 28 metals, its plasma frequencies missed the measured ones by 13% in the median and were mostly too high, most of all in the magnets Fe and FeSn, at 1.7 and 2.6 times the measured."}, "notes": ["BoltzTraP2 interpolated the bands from 6228 irreducible k-points. The sums over the Fermi surface are at 300 K, without spin–orbit coupling. The plasma frequency is Drude's, unscreened. All electrons are taken to have one mean free path λ, which isn't calculated. Correlations that make electrons heavier are left out.", "In reality an actinide's 5f bands are much changed by spin–orbit coupling and by correlation, which are left out, so these figures are only a rough guide wherever those bands reach the Fermi level.", "These are the figures of the magnetic order that is given, and can change much with that order.", "The remaining notes are on the crystal's structure and ground state.", "Nearly all the compounds of Cm from which the hull is built are copies of like elements' compounds, so a missing competing phase is likelier than usual.", "r²SCAN can choose the wrong magnetic order in a metal."], "caution": "Some of these results are doubtful; see the notes after them.", "values": {"plasma_frequency_eV": 0.83, "rms_fermi_velocity_1e5_m_per_s": 3.34, "resistivity_times_mean_free_path_1e-16_ohm_m2": 264, "lowest_plasma_frequency_eV": 0.75, "highest_plasma_frequency_eV": 0.87, "resistivity_times_mean_free_path_along_best_axis_1e-16_ohm_m2": 242, "resistivity_times_mean_free_path_along_worst_axis_1e-16_ohm_m2": 326, "spin_polarisation_of_current_percent": 100}, "structure": {"cell": {"a": 3.727, "c": 18.411}, "sites": [["Ac", "3a", 0, 0, 0], ["Cm", "3b", 0, 0, 0.5], ["N", "6c", 0, 0, 0.2436]], "relaxed_in": "r²SCAN", "starting_structure": "a guess, made by putting other elements into another crystal's structure, with its cell estimated from like compounds, by learned potentials and a fit to DFT's volumes"}, "ground_state": {"method": "r²SCAN", "program": "dft", "energy_above_hull_meV_per_atom": 67, "magnetic_order": "ferromagnetic"}, "notes_on_the_results": {"notes": ["The plasma frequency is 0.87 eV in the ab plane and 0.75 along c, with a root mean square of 0.83.", "The resistivity times λ is 242 × 10⁻¹⁶ Ω m² in the ab plane and 326 along c, with a harmonic mean of 264.", "The mean plasma frequency is 0.83 eV for the majority spin and 0.01 eV for the minority spin, which add in squares. In these sums the two spins have 0.04 and 0.00 states per eV and atom. With one relaxation time, the current's spin polarisation is 100%, in favour of the majority spin.", "In this method it has few carriers, whose number rests on a slight overlap of the bands, so these figures are only rough.", "The remaining notes are on the crystal's structure and ground state.", "The ground state's bands, in r²SCAN, touch or overlap only slightly, and that functional can close a real gap."]}, "run_times": {"this_property": ["r²SCAN single point with band energies, 14 runs (4 atoms, 3,136 k-points, spin-polarised): from 15 s (bands at 132 k-points) to 74 s (bands at 1,245 k-points) on 16 vCPUs, summing to 8.7 min.", "BoltzTraP2, band interpolation and Boltzmann transport, 4 runs (4 atoms, 5 bands): from 6 s (132 irreducible k-points) to 39 s (2,128 irreducible k-points) on 4 vCPUs (AMD EPYC), summing to 62 s.", "BoltzTraP2, band interpolation and Boltzmann transport (4 atoms, 5 bands, 6,228 irreducible k-points): 1.9 min on 32 vCPUs (AMD EPYC).", "Together these used 3.4 vCPU-hours."]}}